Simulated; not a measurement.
{"material": "Fm-3m YN(100) on R-3c Fe₂O₃(10-11)", "family": "junctions of semiconductors and insulators", "design": {"substrate": "Fe2O3", "film": "YN", "fit": 1}, "method": "One abrupt interface between two stoichiometric slabs in vacuum, at 0 K, with the film strained to the substrate. Indices are on the axes of each space group's standard setting. Each crystal was relaxed beforehand in r²SCAN+rVV10 in VASP. The learned potential PET-MAD ranked its faces and endings, and with D3 chose the arrangement, and but for magnetic metals and some other magnets set the film's thinning and inner displacements and each slab's far face, which DFT holds as they are. r²SCAN+rVV10 in our DFT code (PAW, 480 eV, dipole correction) relaxed up to 6 Å on each side of the interface, and the same atoms of each slab alone, for up to three pairs of endings. The values are those of the pair with the highest work of separation less the cost of its two cuts, which is the potential's less what the bare slabs gain in DFT. Band edges are those of the unstrained bulk crystals in HSE06, plus any spin–orbit shift from r²SCAN in VASP, lined up by the atoms' potentials in each slab's middle, and followed to the interface along any field there.", "check_against_measurements": {"summary": "The valence offsets were compared with published measurements on 103 pairs, whatever face was measured, and the conduction offsets on 40, many of them derived from measured gaps. They were 0.91 and 0.93 eV off (root mean square). Half of the valence offsets were within 0.38 eV, but 19 missed by over 1 eV, and the worst by 3.9 eV. Sorted afterwards, those with a face that is said to be made neutral by a partly filled plane, or with a warning of a field, did no better than predicting no change, and those with a gap of over 6 eV were about 1.2 eV off. The work and the dipole are unchecked. About a fifth of the library was added after this comparison: most of its magnets, ordered alloys and semimetals, every crystal of over 24 atoms, and those with Pr, Nd or a noble gas.", "properties": {"valence offset": {"bar": "missed, with a mean error in a change of 0.92 eV, against a bar of 0.35 and 1.76 for predicting no change", "least_change_taken_as_resolved": "0.95 eV"}, "conduction offset": {"bar": "missed, with a mean error in a change of 0.70 eV, against a bar of 0.35 and 1.42 for predicting no change", "least_change_taken_as_resolved": "0.95 eV"}}}, "known_limit": "Our DFT code often warns that a k-mesh, which is shifted off Γ, lacks the crystal's symmetry. For 107 bulk crystals with that warning, the HSE06 gaps were within 0.1 eV of VASP's. Its effect on the slabs is untested.", "warnings": ["HSE06 can miss a magnet's gap by over 1 eV. It makes those of iron(III)'s and chromium(III)'s oxides too wide, and those of manganese(II)'s compounds too narrow.", "Nothing tests how far the two crystals would react in time, or whether this interface could be grown. Other faces, endings or oxygen contents can give very different values."], "caution": "Some of these results are doubtful; see the notes after them.", "substrate": {"formula": "Fe2O3", "space_group": "R-3c", "lattice_lengths_A": [4.993, 4.993, 13.698], "face": "(10-11)", "cells_in_the_ending": 1, "outer_planes_before_relaxing": "O, Fe at 0.4 Å, O at 0.8 Å, Fe at 1.2 Å", "on_the_relaxed_bare_face": "each element's outermost atom lies at a depth of 0.0 Å for O and 0.7 Å for Fe", "space_group_note": "The group is that without the spins. The cell was relaxed in a magnetic order of lower symmetry.", "hse06_gap_eV": 3.44, "r2scan_rvv10_gap_without_spin_orbit_coupling_eV": 1.54, "spin_orbit_coupling_included": false, "bare_ionisation_energy_eV": 7.53, "bare_electron_affinity_eV": 4.09}, "film": {"formula": "YN", "space_group": "Fm-3m", "lattice_lengths_A": [4.887, 4.887, 4.887], "face": "(100)", "cells_in_the_ending": 1, "outer_planes_before_relaxing": "YN, YN at 2.4 Å", "on_the_relaxed_bare_face": "each element's outermost atom lies at a depth of 0.0 Å for Y and 0.0 Å for N", "note": "The lattice lengths are the unstrained crystal's, and the bare levels the strained film's.", "hse06_gap_eV": 1.06, "r2scan_rvv10_gap_without_spin_orbit_coupling_eV": 0.55, "spin_orbit_coupling_included": true, "bare_ionisation_energy_eV": 3.99, "bare_electron_affinity_eV": 2.92}, "fit": "4 cells of YN(100) on 2 of Fe₂O₃(10-11), with [001] along [1-210], in 47.8 Å² and 190 atoms; the film is strained by +2.2% and −2.0% in the plane and +0.2% along its normal", "values": {"valence_offset_eV": 1.72, "conduction_offset_eV": -0.66, "work_of_separation_J_per_m2": 1.65, "shortest_distance_across_A": 1.94, "interface_dipole_eV": -1.83, "alignment": "straddling (type I), with the lower conduction edge in YN and the higher valence edge in YN"}, "standard_errors": {}, "definitions": {"valence_offset_eV": "The film's valence edge less the substrate's.", "conduction_offset_eV": "The film's conduction edge less the substrate's.", "work_of_separation_J_per_m2": "The energy to part the interface into two relaxed slabs, with the film still strained.", "shortest_distance_across_A": "The shortest distance between an atom of the substrate and one of the film.", "interface_dipole_eV": "How far joining raises the film's levels against the substrate's, from where a common vacuum level puts them."}, "search": ["the learned potential PET-MAD, with D3's dispersion, relaxed 32 placings, and has a work of separation of 1.94 J/m² for this one", "Fe₂O₃ ends, before relaxing and in one cell of its face, in O, Fe at 0.4 Å, O at 0.8 Å, Fe at 1.2 Å", "YN ends, before relaxing and in one cell of its face, in YN, YN at 2.4 Å", "the potential has no spin, and was given Ga in place of Fe"], "other_endings": [], "bonding": "shortest distance across 1.94 Å (N–Fe, the film's atom first); contacts within 1.17 times their covalent radii and 0.7 Å of both atoms' shortest: N–Fe 6.3 per nm² at 1.94–2.26 Å, Y–O 12.6 per nm² at 2.19–2.64 Å", "magnetism": ["bulk Fe₂O₃ is antiferromagnetic, with 3.9 µB on Fe, which came lowest from 10 collinear starts in VASP's r²SCAN before it was relaxed, by 102 meV for each magnetic atom; longer and non-collinear orders weren't tried, and the real crystal's may differ", "in our DFT code's spheres, which differ from VASP's, its magnetic atoms nearest the interface have 3.3 to 3.6 µB on Fe, against 3.4 to 3.5 µB on Fe at the bare face; inside the slab they have 3.6 to 3.7 µB on Fe", "Fe₂O₃'s cells are counted as magnetic ones, and its slab's moments needn't cancel", "with spins started as in the bulk, the joined cell has 0.0 µB, and its parts 0.0"], "moments_of_the_structures_atoms_bohr_magnetons": [-0.02, 3.4, -0.12, -3.48, -0.01, 0.13, -3.66, 0.0, 3.6, 0.04, 0.03, 3.68, 0.02, -3.68, -0.0, 0.0, -3.65, 0.0, 3.69, -0.0, 0.0, 3.69, 0.0, -3.69, -0.0, -0.0, -3.69, 0.0, 3.69, 0.0, 0.0, 3.69, -0.0, -3.69, 0.0, 0.0, -3.69, 0.01, 3.69, -0.05, 0.0, 3.66, 0.01, -3.59, 0.01, -0.02, -3.53, 0.02, 3.61, 0.08, 0.02, 3.57, 0.05, -3.29, -0.05, -0.02, 3.4, -0.12, -3.48, -0.01, 0.13, -3.66, 0.0, 3.6, 0.04, 0.03, 3.68, 0.02, -3.68, -0.0, 0.0, -3.65, 0.0, 3.69, -0.0, 0.0, 3.69, 0.0, -3.69, -0.0, 0.0, -3.69, -0.0, 3.69, -0.0, 0.0, 3.69, -0.0, -3.69, -0.0, -0.01, -3.69, -0.01, 3.67, -0.02, -0.0, 3.64, 0.01, -3.67, -0.02, 0.03, -3.67, -0.0, 3.53, -0.13, 0.0, 3.47, 0.13, -3.56, -0.01, -0.0, 0.0, -0.0, -0.0, 0.0, -0.0, 0.0, -0.0, 0.0, 0.0, 0.0, 0.0, 0.0, -0.0, 0.0, 0.0, 0.01, 0.0, 0.0, 0.18, -0.0, 0.0, -0.0, -0.0, 0.0, 0.0, -0.0, -0.0, 0.0, -0.0, -0.0, 0.0, 0.0, 0.0, -0.0, 0.0, 0.0, -0.01, 0.0, 0.01, -0.0, 0.0, -0.0, -0.0, -0.0, -0.0, -0.0, -0.0, -0.0, 0.0, -0.0, -0.0, -0.0, -0.0, -0.0, -0.0, -0.01, 0.0, -0.0, -0.19, -0.0, 0.0, -0.0, 0.0, -0.0, 0.0, 0.0, -0.0, -0.0, -0.0, 0.0, -0.0, -0.0, 0.0, 0.0, -0.0, -0.0, -0.01, 0.0, -0.11], "structure": {"cell_A": [[4.993, 0.0, 0.0], [0.0, 9.576, 0.0], [0.0, 0.0, 60.48]], "symbols": "O Fe O Fe O O Fe O Fe O O Fe O Fe O O Fe O Fe O O Fe O Fe O O Fe O Fe O O Fe O Fe O O Fe O Fe O O Fe O Fe O O Fe O Fe O O Fe O Fe O O Fe O Fe O O Fe O Fe O O Fe O Fe O O Fe O Fe O O Fe O Fe O O Fe O Fe O O Fe O Fe O O Fe O Fe O O Fe O Fe O O Fe O Fe O O Fe O Fe O Y N Y N Y N Y N Y N Y N Y N Y N Y N Y N Y N Y N Y N Y N Y N Y N Y N Y N Y N Y N Y N Y N Y N Y N Y N Y N Y N Y N Y N Y N Y N Y N Y N Y N Y N Y N Y N Y N Y N Y N", "substrate_atoms": 110, "positions_from_the_learned_potential_A": [[1.43, 3.45, 7.2], [4.92, 2.82, 7.95], [3.7, 1.43, 8.05], [4.68, 9.39, 8.39], [4.02, 4.34, 8.68], [0.79, 2.04, 9.5], [2.46, 1.18, 9.6], [1.39, 4.58, 10.16], [0.0, 3.21, 10.74], [3.24, 2.47, 10.93], [1.72, 0.17, 11.39], [2.49, 4.23, 11.75], [1.02, 2.84, 12.27], [2.5, 1.47, 12.63], [4.23, 0.7, 12.99], [3.26, 3.25, 13.46], [4.99, 2.48, 13.82], [1.53, 1.1, 14.25], [2.5, 4.51, 14.69], [0.77, 3.75, 15.05], [4.23, 1.5, 15.52], [2.5, 0.74, 15.88], [3.46, 4.15, 16.32], [0.0, 2.77, 16.75], [1.73, 2.01, 17.11], [0.77, 4.55, 17.58], [2.5, 3.79, 17.94], [4.03, 2.41, 18.38], [2.5, 1.03, 18.81], [0.77, 0.26, 19.17], [1.73, 2.81, 19.64], [4.99, 2.04, 20.0], [3.46, 0.66, 20.44], [2.5, 4.07, 20.87], [4.23, 3.31, 21.23], [0.77, 1.06, 21.71], [2.5, 0.3, 22.06], [1.53, 3.71, 22.5], [0.0, 2.33, 22.94], [3.26, 1.56, 23.29], [4.23, 4.11, 23.77], [2.49, 3.39, 24.08], [1.02, 1.93, 24.6], [2.58, 0.65, 24.89], [1.76, 4.66, 25.3], [3.24, 2.25, 25.94], [0.04, 1.71, 26.24], [0.86, 0.31, 27.19], [2.47, 3.74, 26.99], [0.74, 3.13, 27.25], [2.98, 0.24, 29.2], [4.98, 4.65, 28.09], [3.32, 3.49, 28.66], [3.57, 1.93, 29.51], [0.41, 1.78, 29.4], [3.92, 8.24, 7.2], [2.43, 7.61, 7.95], [1.21, 6.22, 8.05], [2.18, 4.6, 8.39], [1.52, 9.13, 8.68], [3.29, 6.83, 9.5], [4.96, 5.97, 9.6], [3.89, 9.36, 10.16], [2.5, 8.0, 10.74], [0.74, 7.26, 10.93], [4.21, 4.96, 11.39], [4.99, 9.02, 11.75], [3.51, 7.63, 12.27], [0.0, 6.26, 12.63], [1.73, 5.49, 12.99], [0.77, 8.04, 13.46], [2.5, 7.27, 13.82], [4.03, 5.89, 14.25], [0.0, 9.3, 14.69], [3.26, 8.54, 15.05], [1.73, 6.29, 15.52], [4.99, 5.53, 15.88], [0.96, 8.94, 16.32], [2.5, 7.56, 16.75], [4.23, 6.79, 17.11], [3.26, 9.34, 17.58], [4.99, 8.57, 17.94], [1.53, 7.19, 18.38], [0.0, 5.81, 18.81], [3.26, 5.05, 19.17], [4.23, 7.59, 19.64], [2.5, 6.83, 20.0], [0.96, 5.45, 20.44], [0.0, 8.86, 20.87], [1.73, 8.1, 21.23], [3.26, 5.85, 21.71], [4.99, 5.09, 22.06], [4.03, 8.5, 22.5], [2.5, 7.12, 22.94], [0.77, 6.35, 23.29], [1.73, 8.9, 23.77], [4.97, 8.16, 24.12], [3.5, 6.78, 24.54], [0.02, 5.42, 24.93], [4.17, 9.38, 25.37], [0.8, 7.17, 25.78], [2.52, 6.4, 26.15], [3.98, 5.05, 26.51], [4.99, 8.24, 27.07], [3.29, 7.63, 27.4], [1.75, 5.5, 27.89], [1.12, 0.11, 29.16], [0.89, 7.86, 28.86], [2.74, 6.84, 29.0], [4.27, 5.74, 29.4], [0.66, 9.36, 53.28], [3.15, 9.37, 53.24], [3.16, 9.37, 50.9], [0.65, 9.37, 50.92], [0.66, 9.37, 48.45], [0.66, 2.19, 48.45], [3.15, 9.37, 46.0], [0.66, 9.37, 46.0], [0.66, 9.37, 43.55], [0.66, 6.97, 43.55], [3.15, 9.37, 41.1], [0.66, 9.37, 41.1], [0.66, 9.37, 38.65], [0.66, 2.19, 38.65], [3.15, 9.37, 36.2], [0.66, 9.37, 36.2], [0.66, 9.33, 33.73], [0.59, 6.98, 33.76], [3.17, 9.31, 31.4], [0.69, 9.34, 31.4], [0.66, 4.58, 53.28], [3.15, 4.58, 53.24], [3.16, 4.58, 50.9], [0.65, 4.58, 50.92], [0.66, 4.58, 48.45], [0.66, 6.97, 48.45], [3.15, 4.58, 46.0], [0.66, 4.58, 46.0], [0.66, 4.58, 43.55], [0.66, 2.19, 43.55], [3.15, 4.58, 41.1], [0.66, 4.58, 41.1], [0.66, 4.58, 38.65], [0.66, 6.97, 38.65], [3.15, 4.58, 36.2], [0.66, 4.58, 36.2], [0.66, 4.63, 33.72], [0.65, 2.18, 33.83], [3.17, 4.59, 31.11], [0.8, 4.56, 31.46], [3.15, 2.18, 53.28], [0.65, 2.18, 53.24], [0.66, 2.18, 50.9], [3.15, 2.19, 50.92], [3.15, 2.19, 48.45], [3.15, 4.58, 48.45], [0.66, 2.19, 46.0], [3.15, 2.19, 46.0], [3.15, 2.19, 43.55], [3.15, 9.37, 43.55], [0.66, 2.19, 41.1], [3.15, 2.19, 41.1], [3.15, 2.19, 38.65], [3.15, 4.58, 38.65], [0.66, 2.19, 36.2], [3.15, 2.19, 36.2], [3.2, 2.21, 33.78], [3.15, 9.35, 33.77], [0.77, 2.25, 31.47], [3.2, 2.22, 31.42], [3.15, 6.97, 53.28], [0.65, 6.97, 53.24], [0.66, 6.97, 50.9], [3.15, 6.97, 50.92], [3.15, 6.97, 48.45], [3.15, 9.37, 48.45], [0.66, 6.97, 46.0], [3.15, 6.97, 46.0], [3.15, 6.97, 43.55], [3.15, 4.58, 43.55], [0.66, 6.97, 41.1], [3.15, 6.97, 41.1], [3.15, 6.97, 38.65], [3.15, 9.37, 38.65], [0.66, 6.97, 36.2], [3.15, 6.97, 36.2], [3.12, 6.94, 33.73], [3.18, 4.61, 33.74], [0.54, 6.91, 31.02], [2.91, 7.03, 31.12]], "relaxed_positions_A": [[1.43, 3.45, 7.2], [4.92, 2.82, 7.95], [3.7, 1.43, 8.05], [4.68, 9.39, 8.39], [4.02, 4.34, 8.68], [0.79, 2.04, 9.5], [2.46, 1.18, 9.6], [1.39, 4.58, 10.16], [0.0, 3.21, 10.74], [3.24, 2.47, 10.93], [1.72, 0.17, 11.39], [2.49, 4.23, 11.75], [1.02, 2.84, 12.27], [2.5, 1.47, 12.63], [4.23, 0.7, 12.99], [3.26, 3.25, 13.46], [4.99, 2.48, 13.82], [1.53, 1.1, 14.25], [2.5, 4.51, 14.69], [0.77, 3.75, 15.05], [4.23, 1.5, 15.52], [2.5, 0.74, 15.88], [3.46, 4.15, 16.32], [0.0, 2.77, 16.75], [1.73, 2.01, 17.11], [0.77, 4.55, 17.58], [2.5, 3.79, 17.94], [4.03, 2.41, 18.38], [2.5, 1.03, 18.81], [0.77, 0.26, 19.17], [1.73, 2.81, 19.64], [4.99, 2.04, 20.0], [3.46, 0.66, 20.44], [2.5, 4.07, 20.87], [4.23, 3.31, 21.23], [0.77, 1.06, 21.71], [2.5, 0.3, 22.06], [1.53, 3.71, 22.5], [0.0, 2.33, 22.94], [3.26, 1.56, 23.29], [4.23, 4.11, 23.77], [2.49, 3.35, 24.13], [0.97, 1.94, 24.57], [2.54, 0.61, 24.97], [1.76, 4.65, 25.3], [3.21, 2.28, 25.92], [0.05, 1.69, 26.24], [0.94, 0.31, 27.14], [2.47, 3.7, 27.05], [0.71, 3.09, 27.24], [2.94, 0.18, 29.26], [4.99, 4.67, 28.14], [3.31, 3.52, 28.72], [3.52, 1.91, 29.51], [0.35, 1.77, 29.38], [3.92, 8.24, 7.2], [2.43, 7.61, 7.95], [1.21, 6.22, 8.05], [2.18, 4.6, 8.39], [1.52, 9.13, 8.68], [3.29, 6.83, 9.5], [4.96, 5.97, 9.6], [3.89, 9.36, 10.16], [2.5, 8.0, 10.74], [0.74, 7.26, 10.93], [4.21, 4.96, 11.39], [4.99, 9.02, 11.75], [3.51, 7.63, 12.27], [0.0, 6.26, 12.63], [1.73, 5.49, 12.99], [0.77, 8.04, 13.46], [2.5, 7.27, 13.82], [4.03, 5.89, 14.25], [0.0, 9.3, 14.69], [3.26, 8.54, 15.05], [1.73, 6.29, 15.52], [4.99, 5.53, 15.88], [0.96, 8.94, 16.32], [2.5, 7.56, 16.75], [4.23, 6.79, 17.11], [3.26, 9.34, 17.58], [4.99, 8.57, 17.94], [1.53, 7.19, 18.38], [0.0, 5.81, 18.81], [3.26, 5.05, 19.17], [4.23, 7.59, 19.64], [2.5, 6.83, 20.0], [0.96, 5.45, 20.44], [0.0, 8.86, 20.87], [1.73, 8.1, 21.23], [3.26, 5.85, 21.71], [4.99, 5.09, 22.06], [4.03, 8.5, 22.5], [2.5, 7.12, 22.94], [0.77, 6.35, 23.29], [1.73, 8.9, 23.77], [4.97, 8.18, 24.15], [3.49, 6.77, 24.53], [0.02, 5.39, 24.95], [4.15, 9.38, 25.36], [0.82, 7.16, 25.79], [2.54, 6.4, 26.16], [4.01, 5.05, 26.54], [5.06, 8.23, 27.14], [3.34, 7.64, 27.39], [1.73, 5.49, 27.92], [1.08, 0.08, 29.32], [0.94, 7.79, 28.9], [2.7, 6.86, 28.99], [4.22, 5.79, 29.4], [0.65, 9.36, 53.29], [3.15, 9.36, 53.25], [3.16, 9.36, 50.9], [0.65, 9.37, 50.92], [0.65, 9.37, 48.45], [0.65, 2.18, 48.45], [3.15, 9.37, 46.0], [0.65, 9.37, 46.0], [0.65, 9.37, 43.55], [0.65, 6.97, 43.55], [3.15, 9.37, 41.1], [0.65, 9.37, 41.1], [0.65, 9.37, 38.66], [0.65, 2.18, 38.66], [3.15, 9.37, 36.21], [0.65, 9.37, 36.21], [0.67, 9.33, 33.77], [0.58, 6.98, 33.75], [3.19, 9.29, 31.44], [0.69, 9.35, 31.35], [0.65, 4.57, 53.29], [3.15, 4.58, 53.25], [3.16, 4.58, 50.9], [0.65, 4.58, 50.92], [0.65, 4.58, 48.45], [0.65, 6.97, 48.45], [3.15, 4.58, 46.0], [0.65, 4.58, 46.0], [0.65, 4.58, 43.55], [0.65, 2.18, 43.55], [3.15, 4.58, 41.1], [0.65, 4.58, 41.1], [0.65, 4.58, 38.66], [0.65, 6.97, 38.66], [3.15, 4.58, 36.21], [0.65, 4.58, 36.21], [0.65, 4.63, 33.74], [0.65, 2.17, 33.81], [3.16, 4.59, 31.13], [0.78, 4.56, 31.45], [3.15, 2.18, 53.29], [0.65, 2.18, 53.25], [0.66, 2.18, 50.9], [3.14, 2.18, 50.92], [3.15, 2.18, 48.45], [3.15, 4.58, 48.45], [0.65, 2.18, 46.0], [3.15, 2.18, 46.0], [3.15, 2.18, 43.55], [3.15, 9.37, 43.55], [0.65, 2.18, 41.1], [3.15, 2.18, 41.1], [3.15, 2.18, 38.66], [3.15, 4.58, 38.66], [0.65, 2.18, 36.21], [3.15, 2.18, 36.21], [3.19, 2.21, 33.81], [3.14, 9.36, 33.77], [0.76, 2.27, 31.47], [3.2, 2.2, 31.4], [3.15, 6.97, 53.29], [0.65, 6.97, 53.25], [0.66, 6.97, 50.9], [3.14, 6.97, 50.92], [3.15, 6.97, 48.45], [3.15, 9.37, 48.45], [0.65, 6.97, 46.0], [3.15, 6.97, 46.0], [3.15, 6.97, 43.55], [3.15, 4.58, 43.55], [0.65, 6.97, 41.1], [3.15, 6.97, 41.1], [3.15, 6.97, 38.66], [3.15, 9.37, 38.66], [0.65, 6.97, 36.21], [3.15, 6.97, 36.21], [3.13, 6.93, 33.74], [3.17, 4.59, 33.75], [0.55, 6.9, 31.08], [2.92, 7.02, 31.24]], "largest_force_eV_per_A": 0.066}, "notes_on_the_results": {"warnings": ["The joined cell has rearranged, moving an atom of O in Fe₂O₃ by 1.9 Å, and another search could end elsewhere.", "The crystals have begun to react or mix, and the values include that. These atoms have lost at least half of their shortest bonds to their own crystal, and are bonded to the other: 1 O of Fe₂O₃ (from Fe to Y)."]}, "run_times": ["structure search with the learned potential PET-MAD and D3 (190 atoms): 460 s on 16 vCPUs (AMD EPYC).", "r²SCAN+rVV10 potentials and edges of a bulk crystal in our DFT code, 2 runs (2 to 10 atoms): 4 to 8 s each on 16 vCPUs (AMD EPYC).", "HSE06 band edges of a bulk crystal in our DFT code, 2 runs (2 to 10 atoms): 5 to 16 s each on 16 vCPUs (AMD EPYC).", "r²SCAN+rVV10 relaxation of a slab in our DFT code, 3 runs (80 to 190 atoms): 47 to 2,887 s each on 16 vCPUs (AMD EPYC, Intel Xeon).", "r²SCAN+rVV10 single point of a slab in our DFT code, 3 runs (80 to 190 atoms): 25 to 844 s each on 16 vCPUs (AMD EPYC, Intel Xeon)."]}